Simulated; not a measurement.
{"material": "Pm-3m SrTiO₃(110) on Pnma LaFeO₃(100)", "family": "junctions of semiconductors and insulators", "design": {"substrate": "LaFeO3", "film": "SrTiO3", "fit": 1}, "method": "One abrupt interface between two stoichiometric slabs in vacuum, at 0 K, with the film strained to the substrate. Indices are on the axes of each space group's standard setting. Each crystal was relaxed beforehand in r²SCAN+rVV10 in VASP. The learned potential PET-MAD ranked its faces and endings, and with D3 chose the arrangement, and but for magnetic metals and some other magnets set the film's thinning and inner displacements and each slab's far face, which DFT holds as they are. r²SCAN+rVV10 in our DFT code (PAW, 480 eV, dipole correction) relaxed up to 6 Å on each side of the interface, and the same atoms of each slab alone, for up to three pairs of endings. The values are those of the pair with the highest work of separation less the cost of its two cuts, which is the potential's less what the bare slabs gain in DFT. Band edges are those of the unstrained bulk crystals in HSE06, plus any spin–orbit shift from r²SCAN in VASP, lined up by the atoms' potentials in each slab's middle, and followed to the interface along any field there.", "check_against_measurements": {"summary": "The valence offsets were compared with published measurements on 103 pairs, whatever face was measured, and the conduction offsets on 40, many of them derived from measured gaps. They were 0.91 and 0.93 eV off (root mean square). Half of the valence offsets were within 0.38 eV, but 19 missed by over 1 eV, and the worst by 3.9 eV. Sorted afterwards, those with a face that is said to be made neutral by a partly filled plane, or with a warning of a field, did no better than predicting no change, and those with a gap of over 6 eV were about 1.2 eV off. The work and the dipole are unchecked. About a fifth of the library was added after this comparison: most of its magnets, ordered alloys and semimetals, every crystal of over 24 atoms, and those with Pr, Nd or a noble gas.", "properties": {"valence offset": {"bar": "missed, with a mean error in a change of 0.92 eV, against a bar of 0.35 and 1.76 for predicting no change", "least_change_taken_as_resolved": "0.95 eV"}, "conduction offset": {"bar": "missed, with a mean error in a change of 0.70 eV, against a bar of 0.35 and 1.42 for predicting no change", "least_change_taken_as_resolved": "0.95 eV"}}}, "warnings": ["HSE06 can miss a magnet's gap by over 1 eV. It makes those of iron(III)'s and chromium(III)'s oxides too wide, and those of manganese(II)'s compounds too narrow.", "Nothing tests how far the two crystals would react in time, or whether this interface could be grown. Other faces, endings or oxygen contents can give very different values."], "caution": "Some of these results are doubtful; see the notes after them.", "substrate": {"formula": "LaFeO3", "space_group": "Pnma", "lattice_lengths_A": [5.544, 7.82, 5.533], "face": "(100)", "cells_in_the_ending": 1, "outer_planes_before_relaxing": "O₂, LaFe₂O₂ at 1.2 Å, La at 1.4 Å, O₂ at 2.4 Å", "on_the_relaxed_bare_face": "each element's outermost atom lies at a depth of 0.0 Å for O, 0.8 Å for La and 1.0 Å for Fe", "space_group_note": "The group is that without the spins. The cell was relaxed in a magnetic order of lower symmetry.", "hse06_gap_eV": 3.66, "r2scan_rvv10_gap_without_spin_orbit_coupling_eV": 1.7, "spin_orbit_coupling_included": false, "bare_ionisation_energy_eV": 6.54, "bare_electron_affinity_eV": 2.88}, "film": {"formula": "SrTiO3", "space_group": "Pm-3m", "lattice_lengths_A": [3.902, 3.902, 3.902], "face": "(110)", "cells_in_the_ending": 1, "outer_planes_before_relaxing": "O, SrTiO at 1.4 Å, O₂ at 2.8 Å (the cut goes through a plane of O₂, and leaves it partly filled, with O)", "on_the_relaxed_bare_face": "each element's outermost atom lies at a depth of 0.0 Å for O, 1.0 Å for Ti and 1.0 Å for Sr", "note": "The lattice lengths are the unstrained crystal's, and the bare levels the strained film's.", "hse06_gap_eV": 3.34, "r2scan_rvv10_gap_without_spin_orbit_coupling_eV": 2.27, "spin_orbit_coupling_included": true, "bare_ionisation_energy_eV": 7.14, "bare_electron_affinity_eV": 3.8}, "fit": "2 cells of SrTiO₃(110) on 1 of LaFeO₃(100), with [1-10] along [001], in 43.3 Å² and 140 atoms; the film is strained by +0.3% and +0.2% in the plane and +0.0% along its normal", "values": {"valence_offset_eV": -0.61, "conduction_offset_eV": -0.93, "work_of_separation_J_per_m2": 2.82, "shortest_distance_across_A": 1.95, "interface_dipole_eV": -0.01, "alignment": "staggered (type II), with the lower conduction edge in SrTiO₃ and the higher valence edge in LaFeO₃"}, "standard_errors": {"valence_offset_eV": 0.04, "conduction_offset_eV": 0.04}, "definitions": {"valence_offset_eV": "The film's valence edge less the substrate's.", "conduction_offset_eV": "The film's conduction edge less the substrate's.", "work_of_separation_J_per_m2": "The energy to part the interface into two relaxed slabs, with the film still strained.", "shortest_distance_across_A": "The shortest distance between an atom of the substrate and one of the film.", "interface_dipole_eV": "How far joining raises the film's levels against the substrate's, from where a common vacuum level puts them.", "standard_errors": "Rough allowances for tied endings, a field in a slab, charge in r²SCAN's bands or a semimetal's gap on the k-mesh. They aren't statistical, and leave out the method's own error."}, "search": ["the learned potential PET-MAD, with D3's dispersion, relaxed 32 placings of 2 pairs of endings, and has a work of separation of 3.09 J/m² for this one", "LaFeO₃ ends, before relaxing and in one cell of its face, in O₂, LaFe₂O₂ at 1.2 Å, La at 1.4 Å, O₂ at 2.4 Å", "SrTiO₃ ends, before relaxing and in one cell of its face, in O, SrTiO at 1.4 Å, O₂ at 2.8 Å (the cut goes through a plane of O₂, and leaves it partly filled, with O)", "the potential has no spin, and was given Ga in place of Fe"], "other_endings": ["in the same DFT with LaFeO₃ ending in O, O at 0.4 Å, LaFe₂O₂ at 1.5 Å, La at 1.7 Å (the cut goes through a plane of O₂, and leaves it partly filled, with O), which ranks 0.05 J/m² behind: valence offset −0.68 eV, conduction offset −1.00 eV, dipole −0.02 eV and work of separation 2.82 J/m², with a bare ionisation energy of 6.47 eV for LaFeO₃ and Ti–O nearest across (its joined cell's furthest atom, of O, moved 2.87 Å; less sure, for a field in a slab, a rearranged joined cell and a rearranged bare slab)", "another pair of endings ties with the first, in this ranking or in the potential's alone, so its values could have come first"], "bonding": "shortest distance across 1.95 Å (Ti–O, the film's atom first); contacts within 1.17 times their covalent radii and 0.7 Å of both atoms' shortest: Ti–O 4.6 per nm² at 1.95 Å, O–Fe 4.6 per nm² at 2.00 Å, O–La 9.2 per nm² at 2.63–2.85 Å, Sr–O 4.6 per nm² at 2.75–2.87 Å", "magnetism": ["bulk LaFeO₃ is antiferromagnetic, with 4.0 µB on Fe, which came lowest from 4 collinear starts in VASP's r²SCAN before it was relaxed, by 93 meV for each magnetic atom; longer and non-collinear orders weren't tried, and the real crystal's may differ", "in our DFT code's spheres, which differ from VASP's, its magnetic atoms nearest the interface have 3.8 µB on Fe, against 3.6 µB on Fe at the bare face; inside the slab they have 3.8 µB on Fe", "LaFeO₃'s cells are counted as magnetic ones, and its slab's moments needn't cancel", "LaFeO₃'s edges leave out spin–orbit coupling", "with spins started as in the bulk, the joined cell has 0.0 µB, and its parts 0.0"], "moments_of_the_structures_atoms_bohr_magnetons": [-0.18, 0.18, 0.0, 0.0, 3.6, -3.6, -0.0, -0.0, 0.01, -0.01, -0.06, 0.06, -0.0, -0.0, -3.72, 3.73, 0.0, -0.0, 0.0, -0.0, -0.01, 0.01, -0.0, 0.0, 3.78, -3.78, -0.0, 0.0, -0.0, 0.0, 0.0, -0.0, -0.0, 0.0, -3.79, 3.79, -0.0, 0.0, 0.01, -0.01, -0.0, 0.0, -0.0, -0.0, 3.78, -3.78, 0.0, 0.0, -0.0, 0.0, 0.0, -0.0, -0.0, 0.0, -3.77, 3.77, -0.0, -0.0, -0.0, 0.0, -0.01, 0.01, 0.0, -0.0, 3.8, -3.8, 0.0, -0.0, -0.09, 0.09, -0.0, 0.0, -0.0, 0.0, -0.0, -0.0, -0.0, -0.0, 0.0, -0.0, -0.0, -0.0, -0.0, -0.0, -0.0, -0.0, -0.0, -0.0, 0.0, -0.0, -0.0, -0.0, -0.0, 0.0, -0.0, -0.0, -0.0, -0.0, 0.0, -0.0, -0.0, -0.0, -0.02, -0.0, -0.09, -0.0, 0.0, 0.0, 0.0, 0.0, 0.0, -0.0, -0.0, 0.0, 0.0, 0.0, -0.0, 0.0, -0.0, 0.0, 0.0, -0.0, 0.0, 0.0, 0.0, 0.0, -0.0, 0.0, 0.0, 0.0, 0.0, 0.0, 0.0, -0.0, 0.0, 0.0, 0.0, 0.02, 0.0, 0.09], "structure": {"cell_A": [[5.533, 0.0, 0.0], [0.0, 7.82, 0.0], [0.0, 0.0, 51.2]], "symbols": "O O La O Fe Fe O La O O O O La O Fe Fe O La O O O O La O Fe Fe O La O O O O La O Fe Fe O La O O O O La O Fe Fe O La O O O O La O Fe Fe O La O O O O La O Fe Fe O La O O O Sr Ti O O O Sr Ti O O O Sr Ti O O O Sr Ti O O O Sr Ti O O O Sr Ti O O O Sr Ti O O O Sr Ti O O O Sr Ti O O O Sr Ti O O O Sr Ti O O O Sr Ti O O O Sr Ti O O O Sr Ti O O", "substrate_atoms": 70, "positions_from_the_learned_potential_A": [[3.8, 3.82, 6.71], [3.81, 0.09, 6.71], [2.93, 5.87, 7.54], [0.4, 1.96, 7.58], [5.38, 0.09, 7.75], [5.38, 3.83, 7.75], [5.34, 5.86, 7.75], [2.82, 1.96, 7.76], [1.54, 4.14, 8.78], [1.54, 7.59, 8.78], [4.35, 3.64, 9.35], [4.35, 0.26, 9.35], [0.08, 5.86, 10.23], [2.38, 1.95, 10.37], [2.75, 0.02, 10.41], [2.75, 3.89, 10.41], [3.1, 5.86, 10.4], [5.51, 1.95, 10.61], [1.22, 4.21, 11.63], [1.22, 7.52, 11.63], [3.97, 3.6, 11.97], [3.97, 0.31, 11.97], [2.73, 5.86, 13.01], [0.41, 1.95, 13.1], [0.0, 0.0, 13.18], [0.0, 3.91, 13.18], [5.12, 5.86, 13.26], [2.8, 1.95, 13.34], [1.56, 4.22, 14.38], [1.56, 7.51, 14.38], [4.33, 3.6, 14.75], [4.33, 0.31, 14.75], [0.04, 5.86, 15.78], [2.35, 1.95, 15.87], [2.77, 0.0, 15.95], [2.77, 3.91, 15.95], [3.18, 5.86, 16.03], [5.5, 1.95, 16.12], [1.21, 4.22, 17.15], [1.21, 7.51, 17.15], [3.97, 3.6, 17.52], [3.97, 0.31, 17.52], [2.73, 5.86, 18.56], [0.41, 1.95, 18.64], [0.0, 0.0, 18.72], [0.0, 3.91, 18.72], [5.12, 5.86, 18.8], [2.8, 1.95, 18.89], [1.56, 4.22, 19.93], [1.56, 7.51, 19.93], [4.33, 3.61, 20.23], [4.33, 0.3, 20.23], [0.05, 5.86, 21.37], [2.41, 1.96, 21.41], [2.79, 7.8, 21.44], [2.79, 3.93, 21.44], [3.17, 5.86, 21.52], [5.51, 1.96, 21.59], [1.29, 4.17, 22.7], [1.29, 7.56, 22.7], [4.04, 3.63, 22.93], [4.04, 0.28, 22.93], [2.77, 5.86, 24.1], [0.35, 1.96, 24.14], [0.0, 7.8, 24.18], [0.0, 3.93, 24.19], [5.2, 5.87, 24.14], [2.78, 1.95, 24.23], [1.51, 4.12, 25.44], [1.5, 7.62, 25.44], [4.46, 3.91, 44.49], [0.09, 1.96, 43.41], [3.05, 3.91, 43.46], [2.62, 1.95, 43.57], [1.21, 3.91, 42.18], [3.99, 3.91, 41.91], [2.81, 1.95, 40.64], [0.08, 3.91, 40.69], [5.53, 1.95, 40.68], [4.16, 3.91, 39.3], [1.4, 3.91, 39.3], [0.01, 1.95, 37.92], [2.78, 3.91, 37.92], [2.78, 1.95, 37.92], [1.4, 3.91, 36.54], [4.16, 3.91, 36.54], [2.78, 1.95, 35.16], [0.01, 3.91, 35.16], [0.01, 1.95, 35.16], [4.16, 3.91, 33.78], [1.4, 3.91, 33.78], [0.01, 1.95, 32.4], [2.78, 3.91, 32.4], [2.78, 1.95, 32.4], [1.42, 3.95, 31.0], [4.19, 3.88, 31.05], [2.77, 1.95, 29.67], [0.01, 3.89, 29.66], [0.11, 1.96, 29.64], [4.11, 3.81, 28.33], [1.35, 4.01, 28.23], [0.01, 1.95, 26.93], [2.79, 3.91, 26.91], [2.57, 1.96, 26.85], [4.2, 3.72, 25.61], [4.46, 7.82, 44.49], [0.09, 5.87, 43.41], [3.05, 0.0, 43.46], [2.62, 5.86, 43.57], [1.21, 0.0, 42.18], [3.99, 7.82, 41.91], [2.81, 5.86, 40.64], [0.08, 7.82, 40.69], [5.53, 5.86, 40.68], [4.16, 7.82, 39.3], [1.4, 7.82, 39.3], [0.01, 5.86, 37.92], [2.78, 7.82, 37.92], [2.78, 5.86, 37.92], [1.4, 7.82, 36.54], [4.16, 7.82, 36.54], [2.78, 5.86, 35.16], [0.01, 7.82, 35.16], [0.01, 5.86, 35.16], [4.16, 7.82, 33.78], [1.4, 7.82, 33.78], [0.01, 5.86, 32.4], [2.78, 7.82, 32.4], [2.78, 5.86, 32.4], [1.42, 7.79, 31.0], [4.19, 0.04, 31.05], [2.78, 5.85, 29.66], [0.0, 7.79, 29.66], [5.45, 5.87, 29.64], [4.1, 0.11, 28.33], [1.35, 7.72, 28.23], [0.03, 5.86, 26.87], [2.79, 7.8, 26.91], [2.98, 5.87, 26.9], [4.2, 0.19, 25.61]], "relaxed_positions_A": [[3.8, 3.82, 6.71], [3.81, 0.09, 6.71], [2.93, 5.87, 7.54], [0.4, 1.96, 7.58], [5.38, 0.09, 7.75], [5.38, 3.83, 7.75], [5.34, 5.86, 7.75], [2.82, 1.96, 7.76], [1.54, 4.14, 8.78], [1.54, 7.59, 8.78], [4.35, 3.64, 9.35], [4.35, 0.26, 9.35], [0.08, 5.86, 10.23], [2.38, 1.95, 10.37], [2.75, 0.02, 10.41], [2.75, 3.89, 10.41], [3.1, 5.86, 10.4], [5.51, 1.95, 10.61], [1.22, 4.21, 11.63], [1.22, 7.52, 11.63], [3.97, 3.6, 11.97], [3.97, 0.31, 11.97], [2.73, 5.86, 13.01], [0.41, 1.95, 13.1], [0.0, 0.0, 13.18], [0.0, 3.91, 13.18], [5.12, 5.86, 13.26], [2.8, 1.95, 13.34], [1.56, 4.22, 14.38], [1.56, 7.51, 14.38], [4.33, 3.6, 14.75], [4.33, 0.31, 14.75], [0.04, 5.86, 15.78], [2.35, 1.95, 15.87], [2.77, 0.0, 15.95], [2.77, 3.91, 15.95], [3.18, 5.86, 16.03], [5.5, 1.95, 16.12], [1.21, 4.22, 17.15], [1.21, 7.51, 17.15], [3.97, 3.6, 17.52], [3.97, 0.31, 17.52], [2.73, 5.86, 18.56], [0.41, 1.95, 18.64], [0.0, 0.0, 18.72], [0.0, 3.91, 18.72], [5.12, 5.86, 18.8], [2.8, 1.95, 18.89], [1.56, 4.22, 19.93], [1.56, 7.51, 19.93], [4.33, 3.59, 20.27], [4.33, 0.32, 20.27], [0.05, 5.87, 21.36], [2.36, 1.96, 21.43], [2.78, 7.81, 21.47], [2.78, 3.92, 21.47], [3.2, 5.86, 21.57], [5.51, 1.96, 21.62], [1.26, 4.22, 22.72], [1.26, 7.52, 22.72], [4.02, 3.59, 22.99], [4.02, 0.32, 22.99], [2.76, 5.86, 24.14], [0.38, 1.96, 24.17], [-0.0, 7.8, 24.23], [-0.0, 3.93, 24.23], [5.15, 5.87, 24.21], [2.78, 1.95, 24.31], [1.54, 4.14, 25.51], [1.53, 7.59, 25.51], [4.45, 3.91, 44.56], [0.09, 1.96, 43.48], [3.05, 3.91, 43.53], [2.62, 1.96, 43.65], [1.21, 3.91, 42.25], [3.98, 3.91, 41.98], [2.81, 1.95, 40.71], [0.07, 3.91, 40.76], [5.53, 1.96, 40.75], [4.16, 3.91, 39.37], [1.39, 3.91, 39.37], [0.01, 1.96, 37.99], [2.78, 3.91, 37.99], [2.78, 1.96, 37.99], [1.39, 3.91, 36.61], [4.16, 3.91, 36.61], [2.78, 1.96, 35.23], [0.01, 3.91, 35.23], [0.01, 1.96, 35.23], [4.16, 3.91, 33.85], [1.39, 3.91, 33.85], [0.01, 1.96, 32.47], [2.78, 3.91, 32.47], [2.78, 1.96, 32.47], [1.41, 3.95, 31.08], [4.18, 3.88, 31.13], [2.77, 1.95, 29.75], [0.0, 3.9, 29.72], [0.11, 1.96, 29.72], [4.1, 3.79, 28.41], [1.34, 4.02, 28.3], [0.0, 1.95, 27.02], [2.79, 3.92, 26.98], [2.54, 1.96, 26.93], [4.19, 3.69, 25.7], [4.45, 7.82, 44.56], [0.09, 5.87, 43.48], [3.05, 0.0, 43.53], [2.62, 5.87, 43.65], [1.21, 0.0, 42.25], [3.98, 7.82, 41.98], [2.81, 5.86, 40.71], [0.07, 7.82, 40.76], [5.53, 5.87, 40.75], [4.16, 7.82, 39.37], [1.39, 7.82, 39.37], [0.01, 5.87, 37.99], [2.78, 7.82, 37.99], [2.78, 5.87, 37.99], [1.39, 7.82, 36.61], [4.16, 7.82, 36.61], [2.78, 5.87, 35.23], [0.01, 7.82, 35.23], [0.01, 5.87, 35.23], [4.16, 7.82, 33.85], [1.39, 7.82, 33.85], [0.01, 5.87, 32.47], [2.78, 7.82, 32.47], [2.78, 5.87, 32.47], [1.41, 7.78, 31.08], [4.18, 0.04, 31.13], [2.77, 5.86, 29.73], [0.0, 7.8, 29.72], [5.44, 5.87, 29.72], [4.1, 0.12, 28.41], [1.34, 7.72, 28.3], [0.03, 5.86, 26.93], [2.79, 7.8, 26.98], [3.0, 5.87, 26.98], [4.19, 0.22, 25.7]], "largest_force_eV_per_A": 0.051}, "notes_on_the_results": {"warnings": ["SrTiO₃'s bare levels, and so the dipole, are those of its partly filled plane, and may be far from a real surface's. So may the line-up, where the crystals hardly bond."]}, "run_times": ["structure search with the learned potential PET-MAD and D3 (140 atoms): 402 s on 16 vCPUs (Intel Xeon).", "r²SCAN+rVV10 potentials and edges of a bulk crystal in our DFT code, 2 runs (5 to 20 atoms): 4 to 11 s each on 16 vCPUs (AMD EPYC).", "HSE06 band edges of a bulk crystal in our DFT code, 2 runs (5 to 20 atoms): 5 to 29 s each on 16 vCPUs (AMD EPYC, Intel Xeon).", "r²SCAN+rVV10 relaxation of a slab in our DFT code, 5 runs (70 to 140 atoms): 90 to 1,314 s each on 16 vCPUs (Intel Xeon).", "r²SCAN+rVV10 single point of a slab in our DFT code, 5 runs (70 to 140 atoms): 42 to 506 s each on 16 vCPUs (Intel Xeon)."]}